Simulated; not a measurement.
{"material": "Fm-3m MgO(100) on I-42d AgInTe₂(001)", "family": "junctions of semiconductors and insulators", "design": {"substrate": "AgInTe2", "film": "MgO", "fit": 1}, "method": "One abrupt interface between two stoichiometric slabs in vacuum, at 0 K, with the film strained to the substrate. Indices are on the axes of each space group's standard setting. Each crystal was relaxed beforehand in r²SCAN+rVV10 in VASP. The learned potential PET-MAD ranked its faces and endings, and with D3 chose the arrangement, and but for magnetic metals and some other magnets set the film's thinning and inner displacements and each slab's far face, which DFT holds as they are. r²SCAN+rVV10 in our DFT code (PAW, 480 eV, dipole correction) relaxed up to 6 Å on each side of the interface, and the same atoms of each slab alone, for up to three pairs of endings. The values are those of the pair with the highest work of separation less the cost of its two cuts, which is the potential's less what the bare slabs gain in DFT. Band edges are those of the unstrained bulk crystals in HSE06, plus any spin–orbit shift from r²SCAN in VASP, lined up by the atoms' potentials in each slab's middle, and followed to the interface along any field there.", "check_against_measurements": {"summary": "The valence offsets were compared with published measurements on 103 pairs, whatever face was measured, and the conduction offsets on 40, many of them derived from measured gaps. They were 0.91 and 0.93 eV off (root mean square). Half of the valence offsets were within 0.38 eV, but 19 missed by over 1 eV, and the worst by 3.9 eV. Sorted afterwards, those with a face that is said to be made neutral by a partly filled plane, or with a warning of a field, did no better than predicting no change, and those with a gap of over 6 eV were about 1.2 eV off. The work and the dipole are unchecked. About a fifth of the library was added after this comparison: most of its magnets, ordered alloys and semimetals, every crystal of over 24 atoms, and those with Pr, Nd or a noble gas.", "properties": {"valence offset": {"bar": "missed, with a mean error in a change of 0.92 eV, against a bar of 0.35 and 1.76 for predicting no change", "least_change_taken_as_resolved": "0.95 eV"}, "conduction offset": {"bar": "missed, with a mean error in a change of 0.70 eV, against a bar of 0.35 and 1.42 for predicting no change", "least_change_taken_as_resolved": "0.95 eV"}}}, "known_limit": "Our DFT code often warns that a k-mesh, which is shifted off Γ, lacks the crystal's symmetry. For 107 bulk crystals with that warning, the HSE06 gaps were within 0.1 eV of VASP's. Its effect on the slabs is untested.", "warnings": ["Nothing tests how far the two crystals would react in time, or whether this interface could be grown. Other faces, endings or oxygen contents can give very different values."], "caution": "Some of these results are doubtful; see the notes after them.", "substrate": {"formula": "AgInTe2", "space_group": "I-42d", "lattice_lengths_A": [6.496, 6.496, 12.691], "face": "(001)", "cells_in_the_ending": 1, "outer_planes_before_relaxing": "Te, AgIn at 1.6 Å (the cut goes through a plane of Te₂, and leaves it partly filled, with Te)", "on_the_relaxed_bare_face": "each element's outermost atom lies at a depth of 0.0 Å for Te, 1.8 Å for Ag and 2.1 Å for In", "hse06_gap_eV": 0.8, "r2scan_rvv10_gap_without_spin_orbit_coupling_eV": 0.55, "spin_orbit_coupling_included": true, "bare_ionisation_energy_eV": 5.77, "bare_electron_affinity_eV": 4.97}, "film": {"formula": "MgO", "space_group": "Fm-3m", "lattice_lengths_A": [4.185, 4.185, 4.185], "face": "(100)", "cells_in_the_ending": 1, "outer_planes_before_relaxing": "MgO, MgO at 2.1 Å", "on_the_relaxed_bare_face": "each element's outermost atom lies at a depth of 0.0 Å for O and 0.0 Å for Mg", "note": "The lattice lengths are the unstrained crystal's, and the bare levels the strained film's.", "hse06_gap_eV": 6.69, "r2scan_rvv10_gap_without_spin_orbit_coupling_eV": 5.78, "spin_orbit_coupling_included": false, "bare_ionisation_energy_eV": 6.22, "bare_electron_affinity_eV": -0.47}, "fit": "5 cells of MgO(100) on 1 of AgInTe₂(001), with [031] along [100], in 42.2 Å² and 118 atoms; the film is strained by −1.8% and −1.8% in the plane and +1.3% along its normal", "values": {"valence_offset_eV": -0.78, "conduction_offset_eV": 5.12, "work_of_separation_J_per_m2": 0.2, "shortest_distance_across_A": 3.06, "interface_dipole_eV": -0.33, "alignment": "straddling (type I), with the lower conduction edge in AgInTe₂ and the higher valence edge in AgInTe₂"}, "standard_errors": {}, "definitions": {"valence_offset_eV": "The film's valence edge less the substrate's.", "conduction_offset_eV": "The film's conduction edge less the substrate's.", "work_of_separation_J_per_m2": "The energy to part the interface into two relaxed slabs, with the film still strained.", "shortest_distance_across_A": "The shortest distance between an atom of the substrate and one of the film.", "interface_dipole_eV": "How far joining raises the film's levels against the substrate's, from where a common vacuum level puts them."}, "search": ["the learned potential PET-MAD, with D3's dispersion, relaxed 32 placings, and has a work of separation of 0.36 J/m² for this one", "AgInTe₂ ends, before relaxing and in one cell of its face, in Te, AgIn at 1.6 Å (the cut goes through a plane of Te₂, and leaves it partly filled, with Te)", "MgO ends, before relaxing and in one cell of its face, in MgO, MgO at 2.1 Å"], "other_endings": [], "bonding": "shortest distance across 3.06 Å (O–Te, the film's atom first); contacts within 1.17 times their covalent radii and 0.7 Å of both atoms' shortest: Mg–Te 2.4 per nm² at 3.21 Å", "structure": {"cell_A": [[6.496, 0.0, 0.0], [0.0, 6.496, 0.0], [0.0, 0.0, 56.0]], "symbols": "Te Ag In Te Te Ag In Te Te Ag In Te Te Ag In Te Te Ag In Te Te Ag In Te Te Ag In Te Mg O Mg O Mg O Mg O Mg O Mg O Mg O Mg O Mg O Mg O Mg O Mg O Mg O Mg O Mg O Mg O Mg O Mg O Mg O Mg O Mg O Mg O Mg O Mg O Mg O Mg O Mg O Mg O Mg O Mg O Mg O Mg O Mg O Mg O Mg O Mg O Mg O Mg O Mg O Mg O Mg O Mg O Mg O Mg O Mg O", "substrate_atoms": 28, "positions_from_the_learned_potential_A": [[4.59, 5.43, 6.64], [4.15, 3.6, 8.5], [5.99, 6.09, 8.8], [1.65, 4.73, 9.94], [4.76, 1.65, 10.26], [3.06, 6.34, 11.7], [0.05, 3.26, 11.73], [4.87, 4.9, 13.3], [1.62, 1.6, 13.3], [0.0, 0.0, 14.88], [3.25, 3.25, 14.88], [4.9, 1.62, 16.47], [1.6, 4.87, 16.47], [0.0, 3.25, 18.06], [3.25, 0.0, 18.06], [1.62, 1.65, 19.64], [4.87, 4.84, 19.64], [3.25, 3.25, 21.23], [0.0, 0.0, 21.23], [1.65, 4.87, 22.81], [4.84, 1.62, 22.81], [3.05, 0.21, 24.41], [0.02, 3.19, 24.35], [4.94, 5.03, 25.83], [1.48, 1.61, 26.21], [0.37, 5.6, 27.63], [2.89, 3.78, 27.22], [2.18, 5.03, 29.5], [0.62, 1.19, 49.35], [6.46, 3.14, 49.36], [6.46, 3.14, 47.24], [0.62, 1.19, 47.22], [5.82, 5.08, 45.12], [6.47, 3.13, 45.1], [6.47, 3.13, 43.0], [1.92, 3.78, 43.0], [0.62, 1.18, 40.88], [6.47, 3.13, 40.88], [6.47, 3.13, 38.76], [4.52, 2.48, 38.76], [0.62, 1.19, 36.63], [6.47, 3.13, 36.67], [6.47, 3.14, 34.51], [0.62, 1.19, 34.56], [0.62, 1.19, 32.42], [6.46, 3.13, 32.42], [1.92, 3.79, 49.35], [1.27, 5.73, 49.36], [1.27, 5.73, 47.24], [1.92, 3.78, 47.22], [0.62, 1.19, 45.12], [1.27, 5.73, 45.1], [1.27, 5.73, 43.0], [3.22, 6.38, 43.0], [1.92, 3.78, 40.88], [1.27, 5.73, 40.88], [1.27, 5.73, 38.76], [5.82, 5.08, 38.76], [1.92, 3.78, 36.63], [1.27, 5.73, 36.67], [1.27, 5.73, 34.51], [1.92, 3.78, 34.56], [1.92, 3.78, 32.33], [1.26, 5.75, 32.45], [4.51, 2.49, 49.35], [3.87, 4.43, 49.36], [3.87, 4.43, 47.24], [4.52, 2.49, 47.22], [3.22, 6.38, 45.12], [3.87, 4.43, 45.1], [3.87, 4.43, 43.0], [5.82, 5.08, 43.0], [4.52, 2.48, 40.88], [3.87, 4.43, 40.88], [3.87, 4.43, 38.76], [1.92, 3.78, 38.76], [4.52, 2.49, 36.63], [3.87, 4.43, 36.67], [3.86, 4.44, 34.51], [4.52, 2.48, 34.55], [4.52, 2.49, 32.41], [3.88, 4.43, 32.44], [5.81, 5.08, 49.35], [5.16, 0.54, 49.36], [5.16, 0.54, 47.24], [5.81, 5.08, 47.22], [4.52, 2.49, 45.12], [5.17, 0.54, 45.1], [5.17, 0.54, 43.0], [0.62, 1.18, 43.0], [5.82, 5.08, 40.88], [5.17, 0.54, 40.88], [5.17, 0.54, 38.76], [3.22, 6.38, 38.76], [5.82, 5.08, 36.63], [5.17, 0.54, 36.67], [5.17, 0.54, 34.51], [5.82, 5.09, 34.56], [5.82, 5.08, 32.41], [5.17, 0.54, 32.41], [3.22, 6.38, 49.35], [2.57, 1.84, 49.36], [2.57, 1.84, 47.24], [3.22, 6.38, 47.22], [1.92, 3.78, 45.12], [2.57, 1.84, 45.1], [2.57, 1.83, 43.0], [4.52, 2.48, 43.0], [3.22, 6.38, 40.88], [2.57, 1.83, 40.88], [2.57, 1.83, 38.76], [0.62, 1.18, 38.76], [3.22, 6.38, 36.63], [2.57, 1.84, 36.67], [2.57, 1.84, 34.51], [3.22, 6.39, 34.56], [3.22, 6.38, 32.38], [2.57, 1.83, 32.41]], "relaxed_positions_A": [[4.59, 5.43, 6.64], [4.15, 3.6, 8.5], [5.99, 6.09, 8.8], [1.65, 4.73, 9.94], [4.76, 1.65, 10.26], [3.06, 6.34, 11.7], [0.05, 3.26, 11.73], [4.87, 4.9, 13.3], [1.62, 1.6, 13.3], [0.0, 0.0, 14.88], [3.25, 3.25, 14.88], [4.9, 1.62, 16.47], [1.6, 4.87, 16.47], [0.0, 3.25, 18.06], [3.25, 0.0, 18.06], [1.62, 1.65, 19.64], [4.87, 4.84, 19.64], [3.25, 3.25, 21.23], [0.0, 0.0, 21.23], [1.65, 4.87, 22.81], [4.84, 1.62, 22.81], [3.11, 0.16, 24.43], [0.03, 3.19, 24.39], [4.89, 4.96, 25.85], [1.5, 1.59, 26.16], [0.33, 5.67, 27.59], [2.79, 3.79, 27.32], [2.07, 5.13, 29.52], [0.63, 1.19, 49.38], [6.48, 3.14, 49.4], [6.48, 3.14, 47.27], [0.63, 1.19, 47.26], [5.83, 5.09, 45.16], [6.48, 3.14, 45.14], [6.48, 3.14, 43.04], [1.94, 3.79, 43.04], [0.64, 1.19, 40.92], [6.48, 3.14, 40.92], [6.48, 3.14, 38.8], [4.53, 2.49, 38.8], [0.64, 1.19, 36.68], [6.48, 3.14, 36.68], [6.48, 3.14, 34.55], [0.64, 1.19, 34.55], [0.64, 1.2, 32.44], [6.48, 3.14, 32.42], [1.93, 3.79, 49.38], [1.28, 5.74, 49.4], [1.28, 5.74, 47.27], [1.93, 3.79, 47.26], [0.63, 1.19, 45.16], [1.28, 5.74, 45.14], [1.29, 5.74, 43.04], [3.23, 6.39, 43.04], [1.94, 3.79, 40.92], [1.29, 5.74, 40.92], [1.29, 5.74, 38.8], [5.83, 5.09, 38.8], [1.94, 3.79, 36.68], [1.29, 5.74, 36.68], [1.29, 5.74, 34.55], [1.93, 3.79, 34.55], [1.93, 3.77, 32.42], [1.29, 5.74, 32.41], [4.53, 2.49, 49.38], [3.88, 4.44, 49.4], [3.88, 4.44, 47.27], [4.53, 2.49, 47.26], [3.23, 6.39, 45.16], [3.88, 4.44, 45.14], [3.88, 4.44, 43.04], [5.83, 5.09, 43.04], [4.53, 2.49, 40.92], [3.88, 4.44, 40.92], [3.88, 4.44, 38.8], [1.94, 3.79, 38.8], [4.53, 2.49, 36.68], [3.88, 4.44, 36.68], [3.88, 4.44, 34.55], [4.53, 2.49, 34.56], [4.53, 2.49, 32.44], [3.89, 4.44, 32.42], [5.83, 5.09, 49.38], [5.18, 0.54, 49.4], [5.18, 0.54, 47.27], [5.83, 5.09, 47.26], [4.53, 2.49, 45.16], [5.18, 0.54, 45.14], [5.18, 0.54, 43.04], [0.64, 1.19, 43.04], [5.83, 5.09, 40.92], [5.18, 0.54, 40.92], [5.18, 0.54, 38.8], [3.23, 6.39, 38.8], [5.83, 5.09, 36.68], [5.18, 0.54, 36.68], [5.19, 0.54, 34.55], [5.84, 5.09, 34.55], [5.83, 5.08, 32.43], [5.19, 0.54, 32.4], [3.23, 6.39, 49.38], [2.58, 1.84, 49.4], [2.58, 1.84, 47.27], [3.23, 6.39, 47.26], [1.93, 3.79, 45.16], [2.58, 1.84, 45.14], [2.59, 1.84, 43.04], [4.53, 2.49, 43.04], [3.23, 6.39, 40.92], [2.59, 1.84, 40.92], [2.59, 1.84, 38.8], [0.64, 1.19, 38.8], [3.24, 6.39, 36.68], [2.58, 1.84, 36.68], [2.59, 1.84, 34.55], [3.24, 6.39, 34.55], [3.25, 6.39, 32.44], [2.59, 1.84, 32.41]], "largest_force_eV_per_A": 0.043}, "notes_on_the_results": {"warnings": ["AgInTe₂'s bare levels, and so the dipole, are those of its partly filled plane, and may be far from a real surface's. So may the line-up, where the crystals hardly bond."]}, "run_times": ["structure search with the learned potential PET-MAD and D3 (118 atoms): 173 s on 16 vCPUs (Intel Xeon).", "r²SCAN+rVV10 potentials and edges of a bulk crystal in our DFT code, 2 runs (2 to 8 atoms): 6 s each on 16 vCPUs (AMD EPYC, Intel Xeon).", "HSE06 band edges of a bulk crystal in our DFT code, 2 runs (2 to 8 atoms): 4 to 16 s each on 16 vCPUs (AMD EPYC).", "r²SCAN+rVV10 relaxation of a slab in our DFT code, 3 runs (28 to 118 atoms): 65 to 1,465 s each on 16 vCPUs (AMD EPYC).", "r²SCAN+rVV10 single point of a slab in our DFT code, 3 runs (28 to 118 atoms): 26 to 195 s each on 16 vCPUs (AMD EPYC)."]}